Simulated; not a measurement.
{"property": "nucleation of a metal on a surface: a small cluster, flat against heaped", "metal": "Sn", "atoms": 4, "substrate": "monolayer WSe₂", "series": ["Sn clusters on monolayer WSe₂, by the number of atoms", "Clusters of 4 atoms on monolayer WSe₂, by the metal", "Clusters of 4 Sn atoms, by the substrate"], "slab": "It's one free-standing layer. Its cell has 48 atoms.", "method": "Plane-wave PAW DFT, with a dipole correction, a 2×2 k-mesh and 0.03 eV of Gaussian smearing, from which the energies are extrapolated to none. r²SCAN+rVV10 (cutoff 450 eV) chose the structures. PBEsol (420 eV) and rev-vdW-DF2 (420 eV) relaxed those again wherever they give a value, with no wider search. Each of these has its own lattice constant. HSE06+D3(BJ) (420 eV) gives single points on r²SCAN+rVV10's structures. In the DFT code each final energy had a search for lower electronic states with collinear spins, which doesn't try every magnetic order. There is no spin–orbit, zero-point or thermal term, and no vibrations were calculated. The free atom is in each method's lowest state, which needn't be the real atom's.", "search": "The learned potentials PET-MAD-S v1.6.0 and PET-OMat-S v1.0.0 (with D3) and a third one relaxed 450 random, grown and altered starts, and any that split or came within 4.3 Å of its periodic image was dropped. r²SCAN+rVV10 at 450 eV on a 1×1 k-mesh shifted off Γ began to relax 15 of their low structures, and went on with 8, of which 3 had the full settings. A potential also chose some of the relaxations' steps, but every structure here ends on DFT's own forces (at most 0.06 eV/Å, or 0.08 in the other relaxed methods).", "definitions": "A cluster is heaped if an atom sits on top of others, or stands over 1.2 Å above one and clearly further from the slab, so an upright one counts. Any other is called flat, and can be tilted, puckered or even three-dimensional. Either may be a saddle. One under which a bond of the slab has parted counts apart, as reacted. Reactions, alloying and defects weren't searched for. But for their difference, the energies are of the lower of flat and heaped, and a positive binding is a gain.", "known_errors": "This method missed our own marks against measurements. In r²SCAN+rVV10, dimers' binding on metals had a median error of 47% (0.09 eV; always guessing the measured median gives 34%), too strong in 6 of 14, with the right sign in 10 of 11 changes over 0.1 eV. Lone atoms' binding, nearly all on metals, had a median error of 26% (0.53 eV; always guessing the measured median gives 15%), too strong in 21 of 26, with the right sign in 48 of 62 changes over 0.1 eV. Whether the flat cluster of six is the lower gave the observed wetting in 50 of 59 pairs, and wrongly said 'wets' in 9 and 'does not wet' in 0, while guessing that metals alone are wetted gets 50. No nitride, silica or passivated face was among these. A search of twice the effort from another seed, on 25 random pairs of this sort, ended over 0.1 eV lower for 8 of 129 structures and as much higher for 1 (by at most 1.2 eV, or 11% of that one's binding against free atoms). It found 6 forms that the first hadn't, and missed 3. With a denser mesh (and a metal one layer thicker) or a wider sheet, the binding per atom of 12 clusters of four against free atoms moved by at most 0.09 eV (2%). Heaped less flat moved by at most 0.11 eV (10% of its mean size), but for one case whose new search missed the lowest heap, by 2.0 eV.", "doubts": ["Some of these results are doubtful; see the notes after them."], "note": "Its flat form's atoms differ in height by 1.0 Å, so that form isn't a level layer.", "energies_eV": {"heaped less flat, for the whole cluster (positive if flat is lower)": {"r²SCAN+rVV10": 0.75, "PBEsol": 0.74, "HSE06+D3(BJ)": 0.85}, "binding per atom, against lone adatoms": {"r²SCAN+rVV10": 1.51, "PBEsol": 1.65, "rev-vdW-DF2": 1.53, "HSE06+D3(BJ)": 1.46}, "binding of the last atom, against a lone adatom": {"r²SCAN+rVV10": 2.49, "PBEsol": 2.55, "rev-vdW-DF2": 2.47}, "binding per atom, against free atoms": {"r²SCAN+rVV10": 2.49, "PBEsol": 2.64, "rev-vdW-DF2": 2.5, "HSE06+D3(BJ)": 2.67}, "binding against two clusters, of 2 and 2 atoms": {"r²SCAN+rVV10": 2.76, "PBEsol": 2.65, "rev-vdW-DF2": 2.51, "HSE06+D3(BJ)": 2.44}}, "agreement_on_the_sign": {"heaped less flat, for the whole cluster (positive if flat is lower)": "all 3 methods agree", "binding per atom, against lone adatoms": "all 4 methods agree"}, "changes_of_form": ["In rev-vdW-DF2 the heaped cluster became flat."], "structures_in_r²SCAN+rVV10": {"surface_cell_ang": [[13.2, 0.0], [6.6, 11.43]], "flat": {"shape": "planar", "raised_atoms": 0, "distances_between_neighbours_ang": [2.81, 2.81, 2.87, 2.87, 2.98], "each_atom's_nearest_in_the_slab_ang": ["Se 3.40", "Se 4.10", "Se 2.96", "Se 3.40"], "heights_over_the_clean_slab's_highest_atom_but_H_ang": [3.3, 3.89, 2.92, 3.31], "largest_move_of_a_slab_atom_but_H_ang": 0.02, "bader_charge_e": 0.14, "atoms'_Hirshfeld_moments_muB": [0.0, 0.0, 0.0, 0.0], "moment_of_the_cell_muB": 0.0, "highest_filled_and_lowest_empty_level_on_the_mesh_from_the_vacuum_eV": [-4.95, -3.87], "binding_within_the_cluster_lifted_off_and_frozen_eV": 9.09, "binding_of_that_frozen_cluster_to_the_slab_eV": 0.89, "distance_to_its_periodic_image_ang": 9.5, "atoms_from_its_middle_ang": ["Sn 0.77 1.28 -0.05", "Sn 2.02 -1.17 0.54", "Sn -2.07 1.20 -0.44", "Sn -0.72 -1.30 -0.05"], "nearest_slab_atoms_ang": ["Se -1.83 1.05 -3.38", "Se 1.48 1.06 -3.37", "Se -0.18 -1.82 -3.37"]}, "heaped": {"shape": "three-dimensional", "raised_atoms": 1, "distances_between_neighbours_ang": [2.76, 2.77, 2.84, 2.85, 3.68, 3.68], "each_atom's_nearest_in_the_slab_ang": ["Se 5.13", "Se 3.37", "Se 3.24", "Se 3.27"], "heights_over_the_clean_slab's_highest_atom_but_H_ang": [4.92, 3.27, 3.1, 3.24], "largest_move_of_a_slab_atom_but_H_ang": 0.02, "bader_charge_e": 0.14, "atoms'_Hirshfeld_moments_muB": [0.5, 0.4, 0.4, 0.4], "moment_of_the_cell_muB": 2.0, "highest_filled_and_lowest_empty_level_on_the_mesh_from_the_vacuum_eV": [-4.84, -4.17], "binding_within_the_cluster_lifted_off_and_frozen_eV": 8.51, "binding_of_that_frozen_cluster_to_the_slab_eV": 0.72, "distance_to_its_periodic_image_ang": 9.5, "atoms_from_its_middle_ang": ["Sn -0.06 1.37 1.29", "Sn 1.85 0.28 -0.37", "Sn -1.83 0.25 -0.53", "Sn 0.04 -1.90 -0.39"], "nearest_slab_atoms_ang": ["Se -1.42 1.05 -3.65", "Se 0.23 -1.82 -3.66", "Se 1.88 1.05 -3.64"]}}, "states_in_HSE06+D3(BJ)": {"flat": {"moment_of_the_cell_muB": 0.0, "highest_filled_and_lowest_empty_level_on_the_mesh_from_the_vacuum_eV": [-5.0, -3.66]}, "heaped": {"moment_of_the_cell_muB": 2.0, "highest_filled_and_lowest_empty_level_on_the_mesh_from_the_vacuum_eV": [-4.92, -4.01]}, "clean slab": {"band_edges_from_the_vacuum_on_a_3x3_mesh_through_Gamma_eV": [-5.48, -3.44]}, "D3's_part_of_heaped_less_flat_which_can_jump_with_coordination_eV": 0.1}, "lone_adatom": {"binding_against_the_free_atom_eV": {"r²SCAN+rVV10": 0.98, "PBEsol": 0.99, "rev-vdW-DF2": 0.98, "HSE06+D3(BJ)": 1.2}, "in_r²SCAN+rVV10": {"each_atom's_nearest_in_the_slab_ang": ["Se 2.69"], "heights_over_the_clean_slab's_highest_atom_but_H_ang": [2.65], "largest_move_of_a_slab_atom_but_H_ang": 0.04, "bader_charge_e": 0.18, "atoms'_Hirshfeld_moments_muB": [1.5], "moment_of_the_cell_muB": 2.0, "highest_filled_and_lowest_empty_level_on_the_mesh_from_the_vacuum_eV": [-4.49, -3.51]}}, "free_atom's_unpaired_electrons": {"r²SCAN+rVV10": 2.0, "PBEsol": 2.0, "rev-vdW-DF2": 2.0, "HSE06+D3(BJ)": 2.0}, "clean_slab_in_r²SCAN+rVV10": {"band_edges_from_the_vacuum_on_a_3x3_mesh_through_Gamma_eV": [-5.35, -3.64]}, "other_runs": "Those of the lone adatom, the clean slab and the other references are in this pair's record of two atoms, and each smaller cluster's in its own.", "notes_on_the_results": {"doubts": ["The program questioned the state or energy of the free atom in PBEsol (fractionally_occupied_shell) and the free atom in rev-vdW-DF2 (fractionally_occupied_shell)."]}, "run_times": ["relaxations with a learned potential, and not DFT, 5 runs (52 atoms): 1 to 14 s each on one shared H100.", "search for a cluster's structures on the learned potential PET-MAD-S v1.6.0 (52 atoms): 149 s on 8 vCPUs (Intel Xeon).", "search for a cluster's structures on the learned potential PET-OMat-S v1.0.0 (52 atoms): 134 s on 8 vCPUs (Intel Xeon).", "r²SCAN+rVV10 points of a first look at a cluster, in the DFT code, 5 runs (52 atoms): 98 to 252 s each on 8 vCPUs (AMD EPYC).", "r²SCAN+rVV10 points of a first look at a cluster (first steps chosen on PET-MAD-S v1.6.0, corrected to them), in the DFT code, 7 runs (52 atoms): 115 to 157 s each on 8 vCPUs (AMD EPYC, Intel Xeon).", "r²SCAN+rVV10 points of a first look at a cluster (first steps chosen on PET-OMat-S v1.0.0, corrected to them), in the DFT code, 3 runs (52 atoms): 84 to 479 s each on 8 vCPUs (AMD EPYC, Intel Xeon).", "r²SCAN+rVV10 points that relax a cluster, in the DFT code, 3 runs (52 atoms): 40 to 5,089 s each on 8 vCPUs (AMD EPYC, AMD EPYC 9755, Intel Xeon).", "r²SCAN+rVV10 points that relax a cluster (first steps chosen on PET-OMat-S v1.0.0, corrected to them), in the DFT code (52 atoms): 85 s on 8 vCPUs (AMD EPYC 9755).", "r²SCAN+rVV10 points that relax a cluster (first steps chosen on PET-MAD-S v1.6.0, corrected to them), in the DFT code, 3 runs (52 atoms): 109 to 352 s each on 8 vCPUs (AMD EPYC, Intel Xeon).", "r²SCAN+rVV10 points that relax a cluster, with the search for lower states (first steps chosen on PET-OMat-S v1.0.0, corrected to them), in the DFT code (52 atoms): 688 s on 16 vCPUs (AMD EPYC 9755).", "r²SCAN+rVV10 points that relax a cluster, with the search for lower states, in the DFT code (52 atoms): 738 s on 16 vCPUs (Intel Xeon).", "r²SCAN+rVV10 points that relax a cluster, with the search for lower states (first steps chosen on PET-MAD-S v1.6.0, corrected to them), in the DFT code (52 atoms): 994 s on 16 vCPUs (AMD EPYC).", "PBEsol points that relax a cluster, with the search for lower states (first steps chosen on PET-OMat-S v1.0.0, corrected to them), in the DFT code (52 atoms): 197 s on 16 vCPUs (Intel Xeon).", "rev-vdW-DF2 points that relax a cluster, with the search for lower states (first steps chosen on PET-OMat-S v1.0.0, corrected to them), in the DFT code (52 atoms): 122 s on 16 vCPUs (AMD EPYC).", "HSE06+D3(BJ) single point of a cluster on its slab, with the search for lower states, in the DFT code, 2 runs (52 atoms): 721 to 4,048 s each on 32 vCPUs (AMD EPYC, Intel Xeon).", "r²SCAN+rVV10 single points of a cluster lifted off its slab, with the search for lower states, in the DFT code, 2 runs (4 atoms): 151 to 191 s each on 8 vCPUs (Intel Xeon).", "PBEsol points that relax a cluster, with the search for lower states (first steps chosen on PET-MAD-S v1.6.0, corrected to them), in the DFT code (52 atoms): 457 s on 16 vCPUs (AMD EPYC 9755).", "rev-vdW-DF2 points that relax a cluster, with the search for lower states (first steps chosen on PET-MAD-S v1.6.0, corrected to them), in the DFT code (52 atoms): 654 s on 16 vCPUs (Intel Xeon)."]}